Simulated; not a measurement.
{"formula": "K2AtCl", "space_group": "R-3m", "property": "Bader charges", "method": {"name": "r²SCAN+rVV10, with Bader's analysis of the density", "program": "our DFT code", "known_error": "In our tests on over 100 crystals, our DFT code's and VASP's mean charges of an element differed by 0.01 e in the median, and by about 0.3 e at most, in perchlorates, where our DFT code's match a calculation with all the electrons."}, "notes": ["A Bader charge is not an oxidation state: in a salt it's usually smaller, and in an alloy it also counts how the atoms share the space.", "Our own script averages the atoms' charges, and gives any maximum of the density on a bond between two like atoms of a non-metal or metalloid to those atoms.", "The values leave out spin–orbit coupling.", "The remaining notes are on the crystal's structure and ground state.", "Nearly all the compounds of At from which the hull is built are copies of like elements' compounds, so a missing competing phase is likelier than usual.", "Spin–orbit coupling, left out unless a result names it, is strong in At. In our r²SCAN tests it raised four astatides' formation energies by 0.2 eV per At atom, lowered KAtF₄'s by as much, and narrowed the astatides' gaps by up to 0.9 eV.", "The gap in r²SCAN+rVV10 is typically 20 to 30% too narrow, by our tests.", "With spin–orbit coupling a gap in r²SCAN+rVV10 is usually too narrow, so it needn't be nearer the real one than the gap without."], "structure": {"cell": {"a": 4.722, "c": 23.387}, "sites": [["K", "6c", 0, 0, 0.2376], ["At", "3a", 0, 0, 0], ["Cl", "3b", 0, 0, 0.5]], "relaxed_in": "r²SCAN+rVV10", "starting_structure": "a guess, made by putting other elements into another crystal's structure, with its cell estimated from like compounds, by learned potentials and a fit to DFT's volumes"}, "values": {"mean_charges_e": {"K": 0.83, "At": -0.79, "Cl": -0.87}, "mean_basin_volumes_Å3": {"K": 22.5, "At": 63.3, "Cl": 41.8}}, "ground_state": {"method": "r²SCAN+rVV10", "program": "our DFT code", "energy_above_hull_meV_per_atom": 26, "magnetic_order": "none"}, "run_times": {"this_property": ["Our DFT code, r²SCAN+rVV10 single point with Bader charges (4 atoms, 256 k-points): 14 s on 4 vCPUs (Intel Xeon)."]}}